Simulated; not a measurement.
{"property": "cleavage", "host": "CaO", "host_structure": "rock-salt", "plane": "(1 1 0)", "series": ["The cleavage of rock-salt CaO", "The cleavage of rock-salt crystals on (1 1 0)"], "definition": "The work of separation is the energy to part the crystal at a cut, per unit area, and so is the sum of the two new faces' energies. The rigid one moves the two sides apart with no atom relaxed, and the traction is its slope with the opening. The cut is the one with the lowest relaxed work that was found in the plane's own cell, and the lowest work also counts any wider cell that was searched. Griffith's toughness is the stress intensity at which a sharp mode-I crack on this plane releases the lowest work, by anisotropic elasticity in plane strain. It is given as a range over the directions of the crack's front. It leaves out lattice trapping and plastic flow, so a ductile metal's real toughness is far higher. The z axis is the plane's normal, so a slab's upper face is (1 1 0).", "method": "r²SCAN in VASP 6.6.1 (a patched build), on 18 atoms that are 15.2 Å thick, in a cell of 3.39 × 4.79 Å, with about 12.5 Å of vacuum once they're apart. The learned potential PET-MAD ranked 2 cuts of the plane's own cell, and searched the lowest for other forms, in 34 relaxations from shakes and bursts of heat. It searched 3 doubled cells and the 2×2 one likewise, for reconstructions and stepped cuts, in 4812 more. r²SCAN then relaxed the starts that are listed, and every value and structure here is DFT's. No atom was added or removed, and a reconstruction of a longer period would be missed. Forms in which N or O pairs as in a molecule were left out, where there was any other. Proposed forms in which a layer peels off were left out, since in a metastable crystal they begin another phase. So were clean faces on which the search's heat or hard shakes had put an atom on another element's site, or sunk one metal below another, which takes diffusion. The slab's middle, with 6 of its atoms, was held as in the crystal. The rest was relaxed on 15 k-points, and the energy is on 32 k-points, with Gaussian smearing of 0.07 eV and, where its faces differ, a dipole correction. A relaxation had that only if the slab has a gap and its two vacuum levels differ by over 1 eV. The closed cell has the same points in the plane, and its cut was opened by lengthening its third vector, with fewer points along that as it opens. All values are from plane waves to 600 eV and the PAW datasets Ca_sv_GW and O_GW_new. Stresses were corrected for the basis's Pulay stress. Moments, parallel on each face, were tried on the atoms that lose bonds, in the rigid cut and in any low slab with a gap under 0.6 eV. A magnetic state is given if it's over 4 meV lower, so where moments are just setting in, a traction can be too high by a few per cent of the peak. PBEsol and r²SCAN+rVV10 repeated the key energies, and the traction at r²SCAN's peak, as single points on its structures, strained to their own lattices, but for r²SCAN+rVV10, which is on r²SCAN's. HSE06 repeated the relaxed work on the unstrained structures and 16 k-points, with r²SCAN's change to the finer mesh added. The other functionals had the starting moments of r²SCAN's magnetic states, and tried no others. Bader's charges are from critic2. Neighbours are listed out to 2.92 Å, or to 1.22 times the nearest one's distance if that is more, and gaps are those on the k-mesh. There is no spin–orbit coupling, zero-point motion or temperature.", "known_errors": "On the cases calculated so far, the main method missed its check against published measurements, most of them taken from abstracts or at second hand: Griffith's toughness was off by 31% (0.18 MPa√m) at the median of 37 measured planes of brittle crystals, and too low in 25, and the order was right in 92% of the pairs whose measurements differ by over 30%. The plane of lowest toughness was one that is seen to cleave most readily in 36 of 47 crystals. In a sample of planes, a finer k-mesh or a thicker slab moved the work by under 1%, but by 3% where a face reconstructs deeply. Single points in a second code, our DFT code, on the same structures gave most works within 2%, and all within about 4%. With dispersion a slab still attracts its images: twice the vacuum raised such functionals' works by up to 0.013 J/m², which is 3% of a layered crystal's. A harder search of the wider cells was then added wherever a wider form competes, except in metallic elements, but such a plane may have a still lower one. The traction is that of the cut of the lowest rigid work, and on the learned potential another cut's peak is over 10% lower in 4% of planes.", "rigid_work_of_separation_J_per_m2": {"r2SCAN": 3.75, "PBEsol": 3.55, "r2SCAN+rVV10": 4.07}, "relaxed_work_of_separation_J_per_m2": {"r2SCAN": 3.4, "PBEsol": 3.21, "r2SCAN+rVV10": 3.72, "HSE06": 3.25}, "relaxed_work_of_separation_in_a_wider_cell_J_per_m2": {"r2SCAN": 2.53, "PBEsol": 2.35, "r2SCAN+rVV10": 2.87, "HSE06": 2.32}, "agreement_on_the_lowest_work": "The methods span 0.55 J/m², or 22% of their mean size.", "peak_traction_GPa": {"r2SCAN": 22.3, "PBEsol": 21.5, "r2SCAN+rVV10": 23.3}, "agreement_on_the_traction": "The methods span 1.8 GPa, or 8% of their mean size.", "opening_at_the_peak_r2SCAN_ang": 0.6, "Griffith_toughness_r2SCAN_MPa_sqrt_m": [0.72, 0.73], "stiffness_along_the_normal_r2SCAN_GPa": 225, "cut": {"bonds_broken_in_the_cell": "4 Ca–O of 2.40 Å", "outermost_atoms": "1 Ca + 1 O on both faces", "gap_between_its_atomic_planes_ang": 1.69, "bonds_broken_per_nm2": 24.6, "rigid_work_per_broken_bond_r2SCAN_eV": 0.95}, "perfect_crystal_r2SCAN": {"space_group": "Fm-3m (225)", "conventional_cell_to_which_the_indices_refer": {"a_ang": 4.792}, "gap_eV": 4.2, "atoms": [{"element": "Ca", "neighbours_ang": "6 O at 2.396", "bader_charge_e": 1.52}, {"element": "O", "neighbours_ang": "6 Ca at 2.396", "bader_charge_e": -1.52}]}, "rigid_opening_r2SCAN": {"columns": ["opening_ang", "energy_J_per_m2", "traction_GPa", "gap_eV"], "rows": ["0 | 0.0 | 0.01 | 4.2", "0.15 | 0.089 | 11.0 | 4.16", "0.3 | 0.308 | 17.6 | 4.08", "0.45 | 0.602 | 21.1 | 3.97", "0.6 | 0.93 | 22.3 | 3.86", "0.8 | 1.372 | 21.6 | 3.72", "1.05 | 1.882 | 19.0 | 3.6", "1.4 | 2.464 | 14.3 | 3.24", "1.9 | 3.03 | 8.65 | 2.67", "2.6 | 3.447 | 3.84 | 2.18", "3.6 | 3.667 | 1.11 | 1.94", "apart | 3.749 | – | 2.35"]}, "starts_on_the_coarser_mesh_r2SCAN": [{"start": "the rigid cut", "work_J_per_m2": 3.4, "ended": "as the one given"}, {"start": "a shake of the best", "work_J_per_m2": 3.4}, {"start": "the potential's lowest", "cells": 2, "cut": "another, which is stepped", "work_J_per_m2": 2.53, "ended": "as the one given"}, {"start": "a shake of the best", "cells": 2, "cut": "another, which is stepped", "work_J_per_m2": 2.53}], "relaxed_slab_r2SCAN": {"slab_gap_eV": 2.68, "ionisation_energy_of_the_highest_filled_level_which_may_be_a_surface_state_eV": 3.76, "outermost_atoms_of_either_face": [{"element": "Ca", "depth_ang": 0.0, "moved_outwards_ang": -0.12, "moved_sideways_ang": 0.0, "neighbours_ang": "2 O at 2.266, 2 O at 2.396", "bader_charge_e": 1.51}, {"element": "O", "depth_ang": 0.03, "moved_outwards_ang": -0.15, "moved_sideways_ang": 0.0, "neighbours_ang": "2 Ca at 2.256, 2 Ca at 2.396", "bader_charge_e": -1.52}, {"element": "O", "depth_ang": 1.51, "moved_outwards_ang": 0.07, "moved_sideways_ang": 0.0, "neighbours_ang": "2 Ca at 2.266, 2 Ca at 2.396, 2 Ca at 2.469", "bader_charge_e": -1.49}, {"element": "Ca", "depth_ang": 1.52, "moved_outwards_ang": 0.05, "moved_sideways_ang": 0.0, "neighbours_ang": "2 O at 2.256, 2 O at 2.396, 2 O at 2.465", "bader_charge_e": 1.5}], "structure": {"cell_ang": [[3.388, 0.0, 0.0], [0.0, 4.792, 0.0], [0.0, 0.0, 26.1]], "atoms_ang": ["Ca 1.694 2.396 6.367", "O -1.694 -4.792 6.401", "Ca 3.388 4.792 7.891", "O 0.000 -2.396 7.873", "Ca 5.082 7.187 9.669", "O 1.694 0.000 9.681", "Ca 6.776 9.583 11.332", "O 3.388 2.396 11.332", "Ca 8.471 11.979 13.026", "O 5.082 4.792 13.026", "Ca 10.165 14.375 14.721", "O 6.776 7.187 14.721", "Ca 11.859 16.771 16.384", "O 8.471 9.583 16.371", "Ca 13.553 19.167 18.162", "O 10.165 11.979 18.180", "Ca 15.247 21.562 19.685", "O 11.859 14.375 19.652"]}}, "slab_in_the_wider_cell_r2SCAN": {"cell": "4.79 × 6.78 Å", "sort": "a stepped cut, which shares the atoms otherwise between the sides", "slab_gap_eV": 3.36, "ionisation_energy_of_the_highest_filled_level_which_may_be_a_surface_state_eV": 4.32, "outermost_atoms_of_either_face": [{"element": "Ca", "depth_ang": 0.0, "neighbours_ang": "2 O at 2.245, 2 O at 2.396", "bader_charge_e": 1.53}, {"element": "O", "depth_ang": 0.01, "neighbours_ang": "2 Ca at 2.241, 2 Ca at 2.396", "bader_charge_e": -1.54}, {"element": "Ca", "depth_ang": 1.57, "neighbours_ang": "1 O at 2.241, 1 O at 2.328, 1 O at 2.373, 2 O at 2.396", "bader_charge_e": 1.51}, {"element": "O", "depth_ang": 1.58, "neighbours_ang": "1 Ca at 2.245, 1 Ca at 2.335, 1 Ca at 2.353, 2 Ca at 2.396", "bader_charge_e": -1.51}], "structure": {"cell_ang": [[0.0, 4.792, 0.0], [-6.776, 0.0, 0.0], [0.0, 0.0, 27.7]], "atoms_ang": ["Ca 1.694 -2.396 6.420", "O 0.101 -2.396 8.002", "Ca 6.862 -4.792 7.993", "O 1.694 0.000 6.433", "Ca 3.303 -4.792 7.993", "O 1.694 -4.792 9.674", "Ca 8.471 -7.187 9.709", "O 3.288 -2.396 8.002", "Ca 5.083 -7.187 9.524", "O 3.404 -7.187 11.347", "Ca 10.181 -9.583 11.343", "O 5.082 -4.792 9.563", "Ca 6.760 -9.583 11.343", "O 5.082 -9.583 13.026", "Ca 11.859 -11.979 13.026", "O 6.761 -7.187 11.346", "Ca 8.471 -11.979 13.026", "O 6.777 -11.979 14.720", "Ca 13.553 -14.375 14.720", "O 8.471 -9.583 13.026", "Ca 10.165 -14.375 14.720", "O 8.486 -14.375 16.400", "Ca 15.263 -16.771 16.404", "O 10.165 -11.979 14.720", "Ca 11.842 -16.771 16.404", "O 10.165 -16.771 18.184", "Ca 16.941 -19.167 18.223", "O 11.843 -14.375 16.400", "Ca 13.553 -19.167 18.037", "O 11.960 -19.167 19.744", "Ca 18.720 -21.562 19.754", "O 13.553 -16.771 18.072", "Ca 15.162 -21.562 19.754", "O 13.553 -21.562 21.313", "Ca 20.329 -23.958 21.326", "O 15.146 -19.167 19.744"]}}, "run_times": ["r²SCAN relaxation of the crystal, in VASP (2 atoms): 82 s on 16 vCPUs (AMD EPYC).", "a search of cuts and their faces on the learned potential PET-MAD (18 atoms): 86 s on 16 vCPUs (AMD EPYC).", "r²SCAN relaxation of a slab, in VASP (18 atoms): 400 s on 16 vCPUs (AMD EPYC).", "r²SCAN relaxation of a slab, from a shake, in VASP (18 atoms): 594 s on 16 vCPUs (AMD EPYC).", "r²SCAN single point of the closed cell, in VASP, 2 runs (18 atoms): 80 to 167 s each on 16 vCPUs (Intel Xeon).", "r²SCAN single point of a slab, in VASP, 3 runs (18 atoms): 217 to 958 s each on 16 vCPUs (AMD EPYC, Intel Xeon).", "r²SCAN single point of a partly opened cut, in VASP, 10 runs (18 atoms): 117 to 285 s each on 16 vCPUs (AMD EPYC, Intel Xeon).", "PBEsol relaxation of the crystal, in VASP (2 atoms): 10 s on 16 vCPUs (AMD EPYC).", "PBEsol single point of the closed cell, in VASP (18 atoms): 107 s on 16 vCPUs (AMD EPYC).", "PBEsol single point of a slab, in VASP, 2 runs (18 atoms): 141 to 155 s each on 16 vCPUs (AMD EPYC).", "PBEsol single point of a partly opened cut, in VASP (18 atoms): 149 s on 16 vCPUs (AMD EPYC).", "r²SCAN+rVV10 single point of the closed cell, in VASP (18 atoms): 167 s on 16 vCPUs (AMD EPYC).", "r²SCAN+rVV10 single point of a slab, in VASP, 2 runs (18 atoms): 204 to 279 s each on 16 vCPUs (AMD EPYC, Intel Xeon).", "r²SCAN+rVV10 single point of a partly opened cut, in VASP (18 atoms): 412 s on 16 vCPUs (AMD EPYC).", "HSE06 single point of the closed cell, in VASP (18 atoms): 1,824 s on 32 vCPUs (AMD EPYC).", "HSE06 single point of a slab, in VASP, 3 runs (18 to 36 atoms): 1,536 to 8,122 s each on 32 vCPUs (AMD EPYC, Intel Xeon).", "a search of faces in a wider cell on the learned potential PET-MAD, 8 runs (36 to 72 atoms): 392 to 6,790 s each on 16 vCPUs (AMD EPYC, Intel Xeon).", "r²SCAN relaxation of a slab, in VASP, 2 runs (36 atoms): 411 to 1,146 s each on 32 vCPUs (AMD EPYC).", "r²SCAN relaxation of a slab, from a shake, in VASP (36 atoms): 1,797 s on 32 vCPUs (AMD EPYC).", "r²SCAN single point of a slab, in VASP, 4 runs (36 atoms): 366 to 896 s each on 32 vCPUs (AMD EPYC, Intel Xeon).", "PBEsol single point of a slab, in VASP, 2 runs (36 atoms): 241 to 330 s each on 32 vCPUs (AMD EPYC).", "r²SCAN+rVV10 single point of a slab, in VASP, 2 runs (36 atoms): 479 to 1,038 s each on 32 vCPUs (AMD EPYC).", "r²SCAN phonons and stiffness of the unstrained crystal, in VASP (32 atoms): 330 s on 32 vCPUs (AMD EPYC)."]}